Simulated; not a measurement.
{"material": "F-43m InAs(100) on I4/mcm RbN₃(001)", "family": "junctions of semiconductors and insulators", "design": {"substrate": "RbN3", "film": "InAs", "fit": 1}, "method": "One abrupt interface between two stoichiometric slabs in vacuum, at 0 K, with the film strained to the substrate. Each crystal was relaxed beforehand in r²SCAN+rVV10 in VASP. The learned potential PET-MAD ranked its faces and endings, and with D3 chose the arrangement, and but for a ferromagnet set the film's thinning and inner displacements and each slab's far face, which DFT holds as they are. r²SCAN+rVV10 in our DFT code (PAW, 480 eV, dipole correction) relaxed up to 6 Å on each side of the interface, and the same atoms of each slab alone, for up to three pairs of endings. The values are those of the pair with the highest work of separation less what its two cuts cost in the potential. Band edges are those of the unstrained bulk crystals in HSE06, plus any spin–orbit shift from r²SCAN in VASP, lined up by the atoms' potentials in each slab's middle, and followed to the interface along any field there.", "check_against_measurements": {"summary": "The valence offsets were compared with published measurements on 103 pairs, whatever face was measured, and the conduction offsets on 40, many of them derived from measured gaps. They were 0.91 and 0.93 eV off (root mean square). Half of the valence offsets were within 0.38 eV, but 19 missed by over 1 eV, and the worst by 3.9 eV. Sorted afterwards, those with a face that is said to be made neutral by a partly filled plane, or with a warning of a field, did no better than predicting no change, and those with a gap of over 6 eV were about 1.2 eV off. The work and the dipole are unchecked. About a fifth of the library was added after this comparison: most of its magnets, ordered alloys and semimetals, every crystal of over 24 atoms, and those with Pr, Nd or a noble gas.", "properties": {"valence offset": {"bar": "missed, with a mean error in a change of 0.92 eV, against a bar of 0.35 and 1.76 for predicting no change", "least_change_taken_as_resolved": "0.95 eV"}, "conduction offset": {"bar": "missed, with a mean error in a change of 0.70 eV, against a bar of 0.35 and 1.42 for predicting no change", "least_change_taken_as_resolved": "0.95 eV"}}}, "known_limit": "An outer plane is only partly filled on RbN₃(001) (which keeps N₃ of a plane of N₆). Such a face's bare levels may be far from a real surface's, and so may the line-up where the crystals hardly bond. The comparison with measurements didn't count these among its partly filled polar planes. Where a line on other endings gives only their values, their warnings weren't printed. Such an ending may have a field, charge in its bands, next to no gap or rearranged atoms, as about half of those in a test of junctions did. Our DFT code often warns that a k-mesh, which is shifted off Γ, lacks the crystal's symmetry. For 107 bulk crystals with that warning, the HSE06 gaps were within 0.1 eV of VASP's. Its effect on the slabs is untested.", "warnings": ["InAs's bare levels, and so the dipole, are those of its partly filled plane, and may be far from a real surface's.", "Nothing tests whether the two crystals would react, or whether this interface could be grown. Other faces, endings or oxygen contents can give very different values."], "caution": "Some of these results are doubtful; see the notes after them.", "substrate": {"formula": "RbN3", "space_group": "I4/mcm", "lattice_lengths_A": [6.255, 6.255, 7.357], "face": "(001)", "cells_in_the_ending": 1, "outer_planes_before_relaxing": "N₃, Rb₂ at 1.8 Å", "hse06_gap_eV": 5.56, "spin_orbit_coupling_included": true, "bare_ionisation_energy_eV": 6.99, "bare_electron_affinity_eV": 1.43}, "film": {"formula": "InAs", "space_group": "F-43m", "lattice_lengths_A": [6.088, 6.088, 6.088], "face": "(100)", "cells_in_the_ending": 2, "outer_planes_before_relaxing": "As, In₂ at 1.5 Å", "hse06_gap_eV": 0.29, "spin_orbit_coupling_included": true, "bare_ionisation_energy_eV": 5.91, "bare_electron_affinity_eV": 5.62}, "fit": "2 cells of InAs(100) on 1 of RbN₃(001), with [001] along [010], in 39.1 Å² and 72 atoms; the film is strained by +2.8% and +2.8% in the plane and −3.3% along its normal", "values": {"valence_offset_eV": 1.55, "conduction_offset_eV": -3.72, "work_of_separation_J_per_m2": 0.91, "shortest_distance_across_A": 2.33, "interface_dipole_eV": 0.47, "alignment": "straddling (type I), with the lower conduction edge in InAs and the higher valence edge in InAs"}, "standard_errors": {}, "definitions": {"valence_offset_eV": "The film's valence edge less the substrate's.", "conduction_offset_eV": "The film's conduction edge less the substrate's.", "work_of_separation_J_per_m2": "The energy to part the interface into two relaxed slabs, with the film still strained.", "shortest_distance_across_A": "The shortest distance between an atom of the substrate and one of the film.", "interface_dipole_eV": "How far joining raises the film's levels against the substrate's, from where a common vacuum level puts them."}, "search": ["the learned potential PET-MAD, with D3's dispersion, relaxed 48 placings of 4 pairs of endings, and has a work of separation of 0.83 J/m² for this one", "RbN₃ ends, before relaxing and in one cell of its face, in N₃, Rb₂ at 1.8 Å", "InAs(100) is made neutral by a partly filled outer plane, and ends, before relaxing and in 2 cells of its face, in As, In₂ at 1.5 Å"], "other_endings": ["in the same DFT with InAs ending in In, As₂ at 1.5 Å, which ranks 0.16 J/m² behind: valence offset +2.60 eV, conduction offset −2.67 eV, dipole +0.53 eV and work of separation 0.41 J/m²", "in the same DFT with RbN₃ ending in Rb, N₆ at 1.8 Å and InAs ending in In, As₂ at 1.5 Å, which ranks 0.16 J/m² behind: valence offset +2.03 eV, conduction offset −3.23 eV, dipole +3.50 eV and work of separation 0.43 J/m²"], "bonding": "shortest distance across 2.33 Å (In–N, the film's atom first); contacts within 1.17 times their covalent radii and 0.7 Å of both atoms' shortest: In–N 5.1 per nm² at 2.33 Å, As–Rb 10.2 per nm² at 3.60–3.61 Å", "structure": {"cell_A": [[6.255, 0.0, 0.0], [0.0, 6.255, 0.0], [0.0, 0.0, 56.0]], "symbols": "N N N Rb Rb N N N N N N Rb Rb N N N N N N Rb Rb N N N N N N Rb Rb N N N N N N Rb Rb N N N As In In As As In In As As In In As As In In As As In In As As In In As As In In As As In In As", "substrate_atoms": 40, "positions_from_the_learned_potential_A": [[3.14, 6.25, 6.82], [2.31, 0.82, 6.82], [3.98, 5.42, 6.83], [0.01, 6.25, 8.35], [3.13, 3.13, 8.35], [0.01, 3.13, 10.26], [3.13, 6.25, 10.18], [5.43, 3.96, 10.26], [0.84, 2.29, 10.24], [2.3, 5.42, 10.19], [3.96, 0.83, 10.19], [3.13, 3.13, 12.1], [0.0, 0.0, 12.1], [3.13, 0.0, 13.94], [0.0, 3.13, 13.94], [2.29, 0.84, 13.94], [3.96, 5.42, 13.94], [5.42, 2.29, 13.94], [0.84, 3.96, 13.94], [0.0, 0.0, 15.78], [3.13, 3.13, 15.78], [0.0, 3.13, 17.62], [3.13, 0.0, 17.62], [5.42, 3.96, 17.62], [0.84, 2.29, 17.62], [2.29, 5.42, 17.62], [3.96, 0.84, 17.62], [3.12, 3.13, 19.5], [6.25, 0.0, 19.5], [3.13, 0.0, 21.39], [6.25, 3.13, 21.33], [2.29, 0.83, 21.39], [3.96, 5.43, 21.4], [5.42, 2.29, 21.33], [0.82, 3.96, 21.33], [6.25, 0.0, 23.24], [3.12, 3.13, 23.22], [3.12, 0.01, 25.05], [2.32, 5.42, 25.0], [3.93, 0.86, 25.01], [3.11, 6.25, 49.18], [1.95, 1.19, 47.28], [4.31, 5.08, 47.28], [3.13, 3.14, 45.9], [6.25, 0.01, 45.9], [1.54, 4.68, 44.4], [4.71, 1.59, 44.4], [3.13, 0.0, 42.94], [6.25, 3.13, 42.94], [1.56, 1.57, 41.47], [4.69, 4.69, 41.47], [3.13, 3.13, 40.0], [6.25, 0.0, 40.0], [1.56, 4.69, 38.53], [4.69, 1.57, 38.53], [3.13, 0.0, 37.06], [6.25, 3.13, 37.06], [1.56, 1.57, 35.59], [4.69, 4.69, 35.59], [3.13, 3.13, 34.12], [6.25, 0.0, 34.12], [1.56, 4.69, 32.64], [4.69, 1.57, 32.64], [3.13, 0.0, 31.17], [6.25, 3.13, 31.17], [1.57, 1.55, 29.71], [4.68, 4.71, 29.71], [3.13, 3.13, 28.24], [0.0, 0.0, 28.23], [1.27, 4.39, 26.81], [4.99, 1.87, 26.81], [6.25, 3.14, 25.04]], "relaxed_positions_A": [[3.14, 6.25, 6.82], [2.31, 0.82, 6.82], [3.98, 5.42, 6.83], [0.01, 6.25, 8.35], [3.13, 3.13, 8.35], [0.01, 3.13, 10.26], [3.13, 6.25, 10.18], [5.43, 3.96, 10.26], [0.84, 2.29, 10.24], [2.3, 5.42, 10.19], [3.96, 0.83, 10.19], [3.13, 3.13, 12.1], [0.0, 0.0, 12.1], [3.13, 0.0, 13.94], [0.0, 3.13, 13.94], [2.29, 0.84, 13.94], [3.96, 5.42, 13.94], [5.42, 2.29, 13.94], [0.84, 3.96, 13.94], [0.0, 0.0, 15.78], [3.13, 3.13, 15.78], [0.0, 3.13, 17.62], [3.13, 0.0, 17.62], [5.42, 3.96, 17.62], [0.84, 2.29, 17.62], [2.29, 5.42, 17.62], [3.96, 0.84, 17.62], [3.13, 3.13, 19.49], [6.25, 0.0, 19.49], [3.13, 0.0, 21.39], [6.25, 3.13, 21.3], [2.29, 0.83, 21.39], [3.96, 5.43, 21.39], [5.42, 2.29, 21.31], [0.83, 3.96, 21.31], [6.25, 0.0, 23.22], [3.12, 3.13, 23.2], [3.13, 0.01, 25.03], [2.32, 5.42, 25.0], [3.93, 0.85, 25.0], [3.11, 6.25, 49.18], [1.95, 1.19, 47.28], [4.31, 5.09, 47.28], [3.13, 3.14, 45.9], [6.25, 0.01, 45.9], [1.54, 4.68, 44.4], [4.71, 1.59, 44.4], [3.13, 0.0, 42.94], [6.25, 3.13, 42.94], [1.56, 1.57, 41.47], [4.69, 4.7, 41.47], [3.13, 3.13, 40.0], [6.25, 0.0, 40.0], [1.56, 4.7, 38.53], [4.69, 1.57, 38.53], [3.13, 0.0, 37.06], [6.25, 3.13, 37.06], [1.56, 1.57, 35.59], [4.69, 4.7, 35.59], [3.13, 3.13, 34.11], [6.25, 0.0, 34.11], [1.56, 4.7, 32.64], [4.69, 1.57, 32.64], [3.13, 0.0, 31.17], [6.25, 3.13, 31.17], [1.57, 1.55, 29.7], [4.68, 4.71, 29.7], [3.13, 3.13, 28.22], [-0.0, 0.0, 28.21], [1.25, 4.37, 26.79], [5.0, 1.89, 26.79], [6.25, 3.13, 25.0]], "largest_force_eV_per_A": 0.025}, "notes_on_the_results": {"warnings": ["r²SCAN all but closes InAs's gap, so its edges are less sure."]}, "run_times": ["structure search with the learned potential PET-MAD and D3 (72 atoms): 194 s on 16 vCPUs (AMD EPYC).", "r²SCAN+rVV10 potentials and edges of a bulk crystal in our DFT code, 2 runs (2 to 8 atoms): 4 to 7 s each on 16 vCPUs (AMD EPYC).", "HSE06 band edges of a bulk crystal in our DFT code, 2 runs (2 to 8 atoms): 6 to 7 s each on 16 vCPUs (AMD EPYC).", "r²SCAN+rVV10 relaxation of a slab in our DFT code, 7 runs (32 to 72 atoms): 34 to 195 s each on 16 vCPUs (AMD EPYC).", "r²SCAN+rVV10 single point of a slab in our DFT code, 7 runs (32 to 72 atoms): 14 to 101 s each on 16 vCPUs (AMD EPYC, Intel Xeon)."]}